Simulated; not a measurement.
{"formula": "Ta2Ni9Au", "space_group": "P4/mmm", "property": "orbital make-up of the electronic states", "method": {"name": "r²SCAN, with Löwdin's projections of the states", "program": "our DFT code", "known_error": "In our tests on 61 crystals, our DFT code and VASP agreed within 0.05 eV on a centre and 1 point on a share nine times in ten, but another choice of orbitals often changes a share by 10 to 60% of itself, and typically moves a centre by 0.1 eV, or by 0.3 for an early metal's d and 0.7 for a metal's p."}, "notes": ["Our DFT code projects the states on free atoms' orbitals, made orthogonal by Löwdin's method, and our own script averages over energy, so counts and shares are approximate.", "A shell's centre is the mean energy of the middle 80% of its filled states, over all its element's atoms, and its marks are the means around their 10% and 90% points. Its count includes its share of the bonds, so a formally empty shell has one too.", "Energies are from the Fermi level, and states are counted down to −12 eV, or −17 for Ta 5d. A shell may have gaps between its marks, so its centre is a mean and needn't be a level. Weight in a distant band can pull a mark far out, and the centre too.", "Densities of states are of both spins, and are converged to about 5%, except beside narrow peaks and in dips. Those at the Fermi level are averaged over about 0.1 eV, so beside a steep edge they take in its tail.", "The rest of the states lies in shells that aren't named, such as most elements' outer s, or in no orbital, as between the atoms. Most metals' empty p shells aren't projected on, so their neighbours' counts and shares take in part of that weight.", "These states are calculated without spin–orbit coupling, which would split Au 5d and Ta 5d."], "caution": "The crystal's structure or ground state is in some doubt; see the notes after the results.", "values": {"filled_shells": {"Ta 5d": {"electrons_per_atom": 4.1, "centre_eV": -3.71, "lower_mark_eV": -5.6, "upper_mark_eV": -1.4}, "Ni 3d": {"electrons_per_atom": 8.8, "centre_eV": -2.16, "lower_mark_eV": -4.1, "upper_mark_eV": -0.7}, "Au 5d": {"electrons_per_atom": 9.7, "centre_eV": -5.05, "lower_mark_eV": -6.2, "upper_mark_eV": -1.9}}, "states_at_the_fermi_level_per_eV_per_atom": 0.25, "mean_states_per_eV_per_atom_in_ranges_from_the_fermi_level": {"−1.5 to 0 eV": 1.49, "−0.3 to 0 eV": 0.48, "0 to 0.3 eV": 0.2, "0 to 1.5 eV": 0.75}, "shares_at_the_fermi_level_percent": {"Ni 3d": 63, "Ta 5d": 11, "Au 5d": 6, "the rest": 20}, "states_at_the_fermi_level_per_eV_per_atom_of_its_element": {"Ta 5d": 0.17, "Ni 3d": 0.21, "Au 5d": 0.2}}, "structure": {"cell": {"a": 3.638, "c": 10.949}, "sites": [["Ta", "2g", 0, 0, 0.3294], ["Ni", "1c", 0.5, 0.5, 0], ["Ni", "2e", 0, 0.5, 0.5], ["Ni", "2h", 0.5, 0.5, 0.3377], ["Ni", "4i", 0, 0.5, 0.1739], ["Au", "1a", 0, 0, 0]], "relaxed_in": "r²SCAN", "starting_structure": "a guess, made by putting other elements into a known structure and scaling its cell"}, "ground_state": {"method": "r²SCAN", "program": "our DFT code", "energy_above_hull_meV_per_atom": 32, "magnetic_order": "ferromagnetic", "kind_of_order_is_decided_in_this_method": false}, "notes_on_the_results": {"notes": ["Within 1.5 eV of the Fermi level the density of states, per eV and atom and averaged over about 0.1 eV, is highest (2.32) at the lower end of that range. Within 1.5 eV of the Fermi level it is lowest (0.16) at +0.35 eV.", "The remaining notes are on the crystal's structure and ground state.", "The magnetic order is undecided, since the lowest states are too close to rank with confidence. DFT often gives a metal weak moments that the real one lacks, so this one's may not be real."]}, "run_times": {"this_property": ["Our DFT code, r²SCAN single point with density of states, 2 runs (12 atoms, 1,944-point k-mesh for the density of states, spin-polarised): 68 s (400 k-points) and 75 s (1,125 k-points) on 16 vCPUs (AMD EPYC)."]}}